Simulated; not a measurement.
{"series": "Selective deposition: each precursor on a layer of Si(nBu)(OH)₃ [butyltrihydroxysilane] on bare Cu(111)", "what_changes": "the precursor", "about": "These values are gathered from the members' own records, and the series may have further members that aren't given here. A pair of members is compared in the methods that have both. The methods disagree on it if two put it in opposite orders, each by more than any stated margin, and it's otherwise too close to tell if one is within that margin. Signs are counted likewise. A percentage is null where the mean size is within the margin. Agreement between methods doesn't show that they're right.", "quantities": [{"quantity": "the whole precursor's adsorption energy on the full layer, in eV", "methods_and_checks": ["Plane-wave PAW DFT on slabs in the DFT code. Learned potentials proposed the structures, r²SCAN+rVV10 converged them, and any other method is a single point on those. Energies have no zero-point terms. Each member has the fastest of its searched reactions, by transition-state theory at 250 °C and 10 Pa, so the sort can change along the series. A product can fall back until its by-product leaves, or until a further step uses it up, which is assumed to take a second. An H atom that splits off an arriving molecule on a metal is assumed not to return. The layer is one packing in a small periodic cell, on an ideal slab, and a missing molecule repeats in every cell. A real layer has a range of gaps, and boundaries and dirt, and can spread aside to make room. A co-reactant can also change it, as by hydrolysing a silane's remaining ligands. So these numbers don't say whether a real film grows. No barrier in a layer has been checked against a measurement. Forty cases on layers were searched again, from another seed and with twice the effort. In r²SCAN+rVV10, 76 bound states moved by 0.06 eV on average (5% of the binding), and three were lower by 0.2 to 0.9 eV. 126 reactions' tops moved by 0.15 eV (13% of their mean distance from the gas's level): 12 were lower by 0.2 to 1.3 eV, and 14 higher by 0.2 to 1.0. So the fastest rate at 250 °C moved over a hundredfold on 17 of 75 faces. Both searches share their potentials and their rules for sites, and can miss the same path. These are calculated steps on ideal slabs, and no forecast of whether or where a film grows, even where the methods agree. A rule that we built on such steps called 22 of 50 published cases of selective deposition rightly (44%), where always saying “no selectivity” gets 25."], "members": [{"member": "HfCl₄ [hafnium tetrachloride]", "r²SCAN+rVV10": -0.32, "rev-vdW-DF2": -0.22, "optB88-vdW": -0.37}]}, {"quantity": "the energy of the fastest reaction's top on the full layer, from the reactants, in eV"}, {"quantity": "the whole precursor's adsorption energy on the layer with one molecule missing, in eV", "methods_and_checks": ["Plane-wave PAW DFT on slabs in the DFT code. Learned potentials proposed the structures, r²SCAN+rVV10 converged them, and any other method is a single point on those. Energies have no zero-point terms. Each member has the fastest of its searched reactions, by transition-state theory at 250 °C and 10 Pa, so the sort can change along the series. A product can fall back until its by-product leaves, or until a further step uses it up, which is assumed to take a second. An H atom that splits off an arriving molecule on a metal is assumed not to return. The layer is one packing in a small periodic cell, on an ideal slab, and a missing molecule repeats in every cell. A real layer has a range of gaps, and boundaries and dirt, and can spread aside to make room. A co-reactant can also change it, as by hydrolysing a silane's remaining ligands. So these numbers don't say whether a real film grows. No barrier in a layer has been checked against a measurement. Forty cases on layers were searched again, from another seed and with twice the effort. In r²SCAN+rVV10, 76 bound states moved by 0.06 eV on average (5% of the binding), and three were lower by 0.2 to 0.9 eV. 126 reactions' tops moved by 0.15 eV (13% of their mean distance from the gas's level): 12 were lower by 0.2 to 1.3 eV, and 14 higher by 0.2 to 1.0. So the fastest rate at 250 °C moved over a hundredfold on 17 of 75 faces. Both searches share their potentials and their rules for sites, and can miss the same path. These are calculated steps on ideal slabs, and no forecast of whether or where a film grows, even where the methods agree. A rule that we built on such steps called 22 of 50 published cases of selective deposition rightly (44%), where always saying “no selectivity” gets 25."], "members": []}, {"quantity": "the energy of the fastest reaction's top on the layer with one molecule missing, from the reactants, in eV"}]}